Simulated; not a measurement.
{"reaction": "Hf(CH3)2Cp2 + Si(NH2)4 → Hf(NHSi(NH2)3)(CH3)2Cp + CpH", "site": "Si(NH2)4 stands for an amino group. The surface is silicon nitride.", "what": "Exchange. It breaks Hf–C and H–N, and makes Hf–N and H–C.", "abbreviations": {"CpH": "cyclopentadiene, C5H6", "Cp": "cyclopentadienyl, C5H5"}, "about": "In area-selective deposition, unwanted growth often starts at a few sites or flaws of the surface that should stay bare. This is one first reaction at such a site, of a precursor, a fragment of one, an inhibitor, a co-reactant or a by-product. The second reactant is a small molecule that stands for one site of a surface, and its other groups only cap the bonds that would go on into the solid. It's free in the gas, so it lacks the solid's stiffness, crowding and neighbouring sites, and a cap that bends round and binds can set a value or a trend. Each molecule is taken as a monomer, though some dimerise, as many of Al's do. The entropies and rates are those of two free molecules, so they don't give a chance of sticking to a surface. The reaction was listed by rule, so the same pair may react faster in another way, and its molecules may never have been made. A complex may be held by a cap, and needn't be the lowest. Formulas show which atoms were joined at the start, and no multiple bonds.", "method": {"program": "PySCF 2.15.1, in Gaussian basis sets with density fitting. Elements beyond Kr have scalar-relativistic core potentials, and lighter ones no relativity.", "search": "The learned potential OrbMol-v2 searched each molecule's shapes, conformers and spins. It sought the path from random guesses with the bonds half made, and by drawing the free molecules together, and followed each saddle down on both sides. Isomers of one complex are taken to interconvert freely.", "structures": "The lowest few forms of each molecule and the lowest path's saddles were relaxed in ωB97X-D3(BJ), in def2-TZVP with def2-SVP on C and H. So were that path's intermediates, and the reactants' complex and the deepest one where the potential binds them by over 34 kJ/mol, in one whole spin. That functional also gave the harmonic vibrations (by finite differences), the dipoles, the Mayer bond orders and the Hirshfeld charges, whose free atoms are spherical, spin-restricted Hartree–Fock ones.", "energies": "Single points on those structures in def2-TZVPD, with no counterpoise correction. ωB97M-V is the main method, and each molecule has the spin that is lowest in it. Open shells are unrestricted, and so is a singlet saddle, pair's complex or molecule with a partly filled d shell, where ωB97X-D3(BJ) finds that lower. Those states were tested for stability only in that functional, from which the others start. The d⁰ molecules of Cr, Ru and Os were tested too, unless a doubt says otherwise, but are taken as open shells only where all four functionals prefer that by 8 kJ/mol or more, since exact exchange favours it. Other singlet molecules are restricted and untested. r²SCAN has no exact exchange, and usually puts barriers too low. Spin–orbit coupling is left out, but for the levels of free O, OH and halogen atoms, which are from separate first-order PBE0 runs in our DFT code.", "thermal_terms": "Ideal gases at 1 bar, of rigid rotors with unscaled harmonic vibrations, each in one conformer. The entropy of modes under about 100 cm⁻¹ is damped by Grimme's formula. All the methods share these terms.", "rates": "Transition-state theory from the free reactants over each saddle, with Eckart's tunnelling. That is in series with their meeting, as hard spheres 5 Å across, and with the products' parting, by detailed balance with such a meeting (or for a single product, with its falling apart at kT/h). They're forward rates, in the limit of high pressure, with any complex in a steady state. An error of 10 kJ/mol changes one eightfold at 300 °C. The shared entropies' error can be tenfold too, and isn't in the spread."}, "known_errors": ["Against measurements on small molecules, ωB97M-V missed three of our five marks. Its reaction enthalpies are off by 7 kJ/mol on average (8%) in 27 cases with no transition metal, which passed, and by 20 (24%) in 14 with one, which missed. Its 16 rates of abstraction are off threefold on average, which passed. Its 12 other rates are off twentyfold, and their changes between like cases by 106%, which missed. The worst are its only two of transition metals: Ti(NMe2)4 with NH3 is ten million times too slow, for no known reason, and Fe(CO)4 with H2, which changes spin, 20,000 times too fast. Its 20 activation energies are off by 7 kJ/mol (42%), which missed. In that order CCSD(T), which lacks that Ti case, is off by 6%, 16%, elevenfold, eightfold and 21%. Four more cases have no calculated rate. Nearly all the rates are of silanes and germanes, and none is of Mo, W, Ru, Rh or Ir, nor of an exchange between centres, a silylation, an addition to an oxo or a transfer of O.", "In 47 random cases with a rate, most of them small, a separate search from other random starts gave one over ten times higher in 1 (2%), by 300,000 times, and over ten times lower in 2.", "DFT refines only the potential's lowest saddle for a stage, unless that fails. ", "No site's model was checked against a measurement on a surface. So a small difference between two sites may be chance."], "molecules": {"Hf(CH3)2Cp2": {"spin": "singlet", "reacting_bonds": ["Hf–C 2.50 Å, order 0.35; summed over that group's 5 donor atoms, 1.67"], "charges_e": ["Hf +0.53"], "dipole_D": 1.9, "symmetry_number": 2}, "Si(NH2)4": {"spin": "singlet", "reacting_bonds": ["H–N 1.01 Å, order 0.95"], "dipole_D": 0.01, "symmetry_number": 4}, "Hf(NHSi(NH2)3)(CH3)2Cp": {"spin": "singlet", "reacting_bonds": ["Hf–N 2.10 Å, order 0.91"], "charges_e": ["Hf +0.59"], "dipole_D": 2.83, "symmetry_number": 1}, "CpH": {"spin": "singlet", "reacting_bonds": ["H–C 1.11 Å, order 0.92"], "dipole_D": 0.49, "symmetry_number": 2}}, "reaction_enthalpy_at_298_K_kJ_mol": {"ωB97M-V": 41.6, "PW6B95-D3(BJ)": 46.0, "PBE0-D3(BJ)": 41.0, "r²SCAN-D4": 38.5, "range": "7.5 kJ/mol, 18% of their mean size", "signs": "agree"}, "of_which_zero_point_kJ_mol": -3.5, "reaction_entropy_at_298_K_J_mol_K": 14.3, "ωB97M-V_reaction_free_energy_at_1_bar_kJ_mol": {"100 °C": 36.8, "200 °C": 36.4, "300 °C": 36.2, "400 °C": 36.1}, "paths": [{"whole_spin": "singlet", "tries": 200, "path": "The lowest found. A lower one may exist.", "stages": [{"saddle_between": "the reactants' complex and the products' complex, by descents on the potential, whose saddle is like this one", "imaginary_mode_cm-1": "1514i", "enthalpy_over_the_free_reactants_at_298_K_kJ_mol": {"ωB97M-V": 97.9, "PW6B95-D3(BJ)": 91.8, "PBE0-D3(BJ)": 79.9, "r²SCAN-D4": 75.9, "range": "22.0 kJ/mol, 25% of their mean size", "signs": "agree"}, "of_which_zero_point_kJ_mol": -8.2, "entropy_at_298_K_J_mol_K": -190.3, "parting": ["Hf–C 3.18 Å, order 0.20; summed over that group's 5 donor atoms, 0.39", "H–N 1.37 Å, order 0.32"], "forming": ["Hf–N 2.24 Å, order 0.63", "H–C 1.39 Å, order 0.53"], "other_bonds_between_the_two": ["Hf–N 2.39 Å, order 0.42"], "charge_on_the_first_reactants_atoms_e": -0.16, "structure_Å": "Hf 0.00 0.00 0.00; C -0.06 -0.56 2.20; H -0.94 -0.16 2.74; H 0.84 -0.26 2.77; H -0.13 -1.66 2.28; C -1.79 -1.20 -0.72; H -2.77 -0.73 -0.53; H -1.77 -1.49 -1.79; H -1.77 -2.14 -0.14; C 1.20 -2.16 -0.55; H 0.66 -3.10 -0.39; C 1.20 -1.39 -1.74; H 0.66 -1.64 -2.65; C 1.99 -0.24 -1.52; H 2.17 0.56 -2.24; C 2.50 -0.31 -0.20; H 3.14 0.43 0.28; C 2.01 -1.50 0.40; H 2.22 -1.83 1.41; C -0.79 3.66 -2.45; H -0.54 4.72 -2.37; C 0.16 2.61 -2.71; H 1.13 2.77 -3.19; C -0.61 1.38 -2.80; H -0.23 0.41 -3.10; C -1.92 1.67 -2.45; H -2.73 0.95 -2.39; C -2.04 3.09 -2.24; H -2.95 3.62 -1.95; N -0.22 2.70 2.76; H 0.24 3.48 3.21; H -0.01 1.82 3.21; Si -0.54 2.79 1.09; N -0.95 4.41 0.81; H -1.53 4.92 1.47; H -1.09 4.73 -0.14; N -1.71 1.49 0.75; H -2.27 1.16 1.52; H -2.30 1.67 -0.05; N 0.61 2.15 -0.03; H 0.42 2.44 -1.35; H 1.58 2.43 0.09"}], "lowest_complexes_found": [{"what": "the products' complex", "enthalpy_over_the_free_reactants_at_298_K_kJ_mol": {"ωB97M-V": 20.2, "PW6B95-D3(BJ)": 23.9, "PBE0-D3(BJ)": 18.3, "r²SCAN-D4": 18.5, "range": "5.6 kJ/mol, 28% of their mean size", "signs": "agree"}, "entropy_at_298_K_J_mol_K": -148.1, "parting": ["Hf–C 4.26 Å, order 0.00", "H–N 2.95 Å, order 0.00"], "forming": ["Hf–N 2.09 Å, order 0.94", "H–C 1.10 Å, order 0.90"], "other_bonds_between_the_two": ["Hf–N 2.40 Å, order 0.38"], "charge_on_the_first_reactants_atoms_e": 0.0}]}], "rates": {"°C": [100, 200, 300, 400], "log10_rate_constant_cm3_per_molecule_and_s": {"ωB97M-V": [-29.4, -26.8, -24.9, -23.6], "PW6B95-D3(BJ)": [-28.6, -26.1, -24.4, -23.2], "PBE0-D3(BJ)": [-26.9, -24.8, -23.3, -22.2], "r²SCAN-D4": [-26.4, -24.3, -22.9, -21.9], "range": [3.0, 2.5, 2.0, 1.7]}, "ωB97M-V_log10_chance_per_collision": [-19.8, -17.2, -15.5, -14.2], "ωB97M-V_limited_at_300_°C_by": "a saddle", "ωB97M-V_tunnelling_factor_at_the_highest_saddle": [5.9, 2.8, 1.9, 1.6]}, "doubts": ["Some of these results are doubtful; see the notes after them."], "notes_on_the_results": {"doubts": ["In the product the new group has bent back and binds the metal again (Hf–N 2.40 Å, order 0.37), which lowers its enthalpy and entropy. A surface may not allow that, unless it's by a neighbouring group of the site itself.", "The highest saddle is also held by another of the model's groups (Hf–N 2.39 Å, order 0.42). Unless that is a neighbouring group of the site itself, a surface may not offer it, so the saddle may lie too low."]}, "run_times": ["search over shapes, conformers and spins, with the learned potential OrbMol-v2, 2 runs (29 to 31 atoms): 193 to 350 s each on 16 vCPUs (AMD EPYC).", "ωB97X-D3(BJ) relaxations and vibrations, and single points in four functionals, in PySCF, 2 runs (13 to 29 atoms): 249 to 4,411 s each on 8 vCPUs (AMD EPYC).", "search over shapes, conformers and spins, with the learned potential OrbMol-v2, 2 runs (11 to 13 atoms): 20 to 44 s each on 4 vCPUs (AMD EPYC).", "ωB97X-D3(BJ) relaxations and vibrations, and single points in four functionals, in PySCF (31 atoms): 4,188 s on 16 vCPUs (AMD EPYC).", "ωB97X-D3(BJ) relaxations and vibrations, and single points in four functionals, in PySCF (11 atoms): 154 s on 4 vCPUs (AMD EPYC).", "search for a reaction's path, with the learned potential OrbMol-v2, 2 runs (42 atoms): 2,050 to 3,379 s each on 16 vCPUs (AMD EPYC, Intel Xeon).", "ωB97X-D3(BJ) saddle search and vibrations, and single points in four functionals, in PySCF (42 atoms): 9,304 s on 32 vCPUs (AMD EPYC).", "ωB97X-D3(BJ) relaxation of a complex, its vibrations, and single points in four functionals, in PySCF (42 atoms): 8,300 s on 32 vCPUs (AMD EPYC)."]}